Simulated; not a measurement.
{"material": "P6/mmm YSi₂(10-10) on P4₂/mnm TiO₂(100)", "family": "metals on semiconductors and insulators", "design": {"substrate": "TiO2", "film": "YSi2 P6/mmm", "fit": 1}, "method": "One abrupt interface between two stoichiometric slabs in vacuum, at 0 K, with the film strained to the substrate. Indices are on the axes of each space group's standard setting. Each crystal was relaxed beforehand in r²SCAN+rVV10 in VASP. The learned potential PET-MAD ranked its faces and endings, and with D3 chose the arrangement, and but for magnetic metals and some other magnets set the film's thinning and inner displacements and each slab's far face, which DFT holds as they are. r²SCAN+rVV10 in our DFT code (PAW, 480 eV, dipole correction) relaxed up to 6 Å on each side of the interface, and the same atoms of each slab alone, for up to three pairs of endings. The values are those of the pair with the highest work of separation less the cost of its two cuts, which is the potential's less what the bare slabs gain in DFT. Band edges are those of the unstrained bulk crystals in HSE06, plus any spin–orbit shift from r²SCAN in VASP, lined up by the atoms' potentials in each slab's middle, and followed to the interface along any field there.", "check_against_measurements": {"summary": "The barriers were compared with published measurements on 249 pairs, whatever face was measured and with a pair's two barriers related by its measured gap, and were 0.45 eV off for electrons and 0.53 for holes (root mean square), with the largest misses on wide gaps. Their differences between two substrates under one metal beat predicting none, though for electrons only narrowly without the gaps of over 5 eV, but those between two metals on one substrate didn't: they were 0.44 eV off against 0.38, though 70% of those measured at 0.2 eV or more had the right sign. The works were compared with those of 62 pairs, mostly from liquid drops on ceramics or glass and then raised by 28% (the median by which the solid metals' calculated surface energies exceed their liquids' measured surface tensions), and were 0.76 J/m² too high on average, most of all on nitrides, SiC and diamond, and their differences were worse than predicting none (1.04 against 0.54 J/m²). The dipole is unchecked. Where two metals' barriers were calculated to differ by 0.65 eV or more, the measured difference was typically a third of that, so a ranking of metals is the calculation's, and may not hold in real contacts. The 25 electron barriers that were calculated at 0.6 eV or less, with 1.5 eV or more for holes, were 0.5 eV too low on average. About a fifth of the library was added after this comparison: most of its magnets, ordered alloys and semimetals, every crystal of over 24 atoms, and those with Pr, Nd or a noble gas. Eleven electron barriers with those metals, seven of them Cr's, were then 0.77 eV off, or 0.43 without Cr on BN, which was 2.2 eV too low. Three more were stopped unfinished.", "properties": {"electron barrier": {"bar": "missed, with an error in a change of substrate of 0.63 eV, against a bar of 0.40 and 1.31 for predicting no change", "least_change_taken_as_resolved": "0.65 eV"}, "hole barrier": {"bar": "missed, with an error in a change of substrate of 0.80 eV, against a bar of 0.40 and 1.71 for predicting no change", "least_change_taken_as_resolved": "0.8 eV"}}, "failed": {"a barrier's change between two metals on one substrate": "an error of 0.44 eV, against a bar of 0.40 and 0.38 for predicting no change", "work of separation": "an error in a change of 1.04 J/m², against a bar of 0.45 and 0.54 for predicting no change"}}, "known_limit": "Against measurements of liquid metals on crystals with a gap, this method's works of separation did worse than predicting no change. They are those of ideal, clean faces, and can be many times the measured ones, above all on diamond, SiC and nitrides.", "warnings": ["Nothing tests how far the two crystals would react in time, or whether this interface could be grown. Other faces, endings or oxygen contents can give very different values."], "caution": "Some of these results are doubtful; see the notes after them.", "substrate": {"formula": "TiO2", "space_group": "P4_2/mnm", "lattice_lengths_A": [4.587, 4.587, 2.957], "face": "(100)", "cells_in_the_ending": 1, "outer_planes_before_relaxing": "O, Ti at 0.9 Å, O at 1.8 Å, O at 2.3 Å", "on_the_relaxed_bare_face": "each element's outermost atom lies at a depth of 0.0 Å for O and 1.0 Å for Ti", "hse06_gap_eV": 3.37, "r2scan_rvv10_gap_without_spin_orbit_coupling_eV": 2.21, "spin_orbit_coupling_included": false, "bare_ionisation_energy_eV": 8.38, "bare_electron_affinity_eV": 5.0}, "film": {"formula": "YSi2", "space_group": "P6/mmm", "lattice_lengths_A": [4.067, 4.067, 3.975], "face": "(10-10)", "cells_in_the_ending": 1, "outer_planes_before_relaxing": "Si, Y at 1.2 Å, Si at 2.3 Å", "on_the_relaxed_bare_face": "each element's outermost atom lies at a depth of 0.0 Å for Si and 1.1 Å for Y", "note": "The lattice lengths are the unstrained crystal's, and the bare levels the strained film's.", "bare_work_function_eV": 4.59}, "fit": "5 cells of YSi₂(10-10) on 6 of TiO₂(100), with [1-21-6] along [001], in 81.4 Å² and 204 atoms; the film is strained by +1.7% and −1.0% in the plane and −0.1% along its normal", "values": {"electron_barrier_eV": 0.48, "hole_barrier_eV": 2.9, "work_of_separation_J_per_m2": 0.79, "shortest_distance_across_A": 1.68, "interface_dipole_eV": -0.89}, "standard_errors": {"electron_barrier_eV": 0.2, "hole_barrier_eV": 0.2, "interface_dipole_eV": 0.2}, "definitions": {"electron_barrier_eV": "The substrate's conduction edge less the Fermi level.", "hole_barrier_eV": "The Fermi level less the substrate's valence edge.", "work_of_separation_J_per_m2": "The energy to part the interface into two relaxed slabs, with the film still strained.", "shortest_distance_across_A": "The shortest distance between an atom of the substrate and one of the film.", "interface_dipole_eV": "How far joining raises the film's levels against the substrate's, from where a common vacuum level puts them.", "standard_errors": "Rough allowances for tied endings, a field in a slab, charge in r²SCAN's bands or a semimetal's gap on the k-mesh. They aren't statistical, and leave out the method's own error."}, "search": ["the learned potential PET-MAD, with D3's dispersion, relaxed 32 placings, and has a work of separation of 0.99 J/m² for this one", "TiO₂ ends, before relaxing and in one cell of its face, in O, Ti at 0.9 Å, O at 1.8 Å, O at 2.3 Å", "YSi₂ ends, before relaxing and in one cell of its face, in Si, Y at 1.2 Å, Si at 2.3 Å"], "other_endings": [], "bonding": "shortest distance across 1.68 Å (Si–O, the film's atom first); contacts within 1.17 times their covalent radii and 0.7 Å of both atoms' shortest: Si–O 4.9 per nm² at 1.68–1.75 Å, Y–O 2.5 per nm² at 2.22–2.31 Å, Si–Ti 4.9 per nm² at 3.01–3.17 Å", "structure": {"cell_A": [[8.872, 0.0, 0.0], [0.0, 9.175, 0.0], [0.0, 0.0, 46.08]], "symbols": "O Ti O O Ti O O Ti O O Ti O O Ti O O Ti O O Ti O O Ti O O Ti O O Ti O O Ti O O Ti O O Ti O O Ti O O Ti O O Ti O O Ti O O Ti O O Ti O O Ti O O Ti O O Ti O O Ti O O Ti O O Ti O O Ti O O Ti O O Ti O O Ti O O Ti O O Ti O O Ti O O Ti O O Ti O O Ti O O Ti O O Ti O O Ti O O Ti O O Ti O O Ti O O Ti O O Ti O O Ti O O Ti O O Ti O O Ti O O Ti O Si Y Si Si Y Si Si Y Si Si Y Si Si Y Si Si Y Si Si Y Si Si Y Si Si Y Si Si Y Si Si Y Si Si Y Si Si Y Si Si Y Si Si Y Si Si Y Si Si Y Si Si Y Si Si Y Si Si Y Si", "substrate_atoms": 144, "positions_from_the_learned_potential_A": [[8.87, 1.71, 7.08], [1.48, 2.21, 8.06], [0.0, 3.41, 8.84], [1.48, 1.0, 9.43], [8.86, 9.14, 10.3], [1.48, 3.74, 11.2], [0.0, 1.45, 11.71], [1.48, 2.29, 12.61], [0.0, 3.19, 13.51], [1.48, 0.9, 14.01], [0.0, 0.0, 14.91], [1.48, 3.69, 15.81], [0.0, 1.4, 16.3], [1.48, 2.29, 17.2], [0.0, 3.19, 18.1], [1.48, 0.9, 18.6], [0.0, 0.0, 19.5], [1.49, 3.66, 20.37], [8.84, 1.38, 20.94], [1.46, 2.26, 21.7], [0.07, 3.31, 22.57], [1.39, 1.04, 23.33], [8.7, 0.0, 24.03], [1.69, 3.87, 25.03], [8.87, 6.3, 7.08], [1.48, 6.8, 8.06], [0.0, 8.0, 8.84], [1.48, 5.59, 9.43], [8.86, 4.55, 10.3], [1.48, 8.33, 11.2], [0.0, 6.04, 11.71], [1.48, 6.88, 12.61], [0.0, 7.78, 13.51], [1.48, 5.49, 14.01], [0.0, 4.59, 14.91], [1.48, 8.28, 15.81], [0.0, 5.98, 16.3], [1.48, 6.88, 17.2], [0.0, 7.78, 18.1], [1.48, 5.49, 18.6], [0.0, 4.59, 19.5], [1.48, 8.28, 20.44], [0.0, 5.95, 21.0], [1.44, 6.91, 21.76], [8.85, 7.82, 22.77], [1.48, 5.78, 23.42], [0.01, 4.55, 23.93], [1.4, 8.48, 25.24], [2.96, 1.71, 7.08], [4.43, 2.21, 8.06], [2.96, 3.41, 8.84], [4.44, 1.0, 9.43], [2.95, 9.14, 10.3], [4.44, 3.74, 11.2], [2.96, 1.45, 11.71], [4.44, 2.29, 12.61], [2.96, 3.19, 13.51], [4.44, 0.9, 14.01], [2.96, 0.0, 14.91], [4.44, 3.69, 15.81], [2.96, 1.4, 16.3], [4.44, 2.29, 17.2], [2.96, 3.19, 18.1], [4.44, 0.9, 18.6], [2.96, 0.0, 19.5], [4.44, 3.7, 20.43], [2.97, 1.37, 20.96], [4.46, 2.32, 21.76], [2.94, 3.3, 22.63], [4.33, 1.08, 23.34], [2.87, 0.03, 23.92], [4.12, 4.11, 25.15], [2.96, 6.3, 7.08], [4.43, 6.8, 8.06], [2.96, 8.0, 8.84], [4.44, 5.59, 9.43], [2.95, 4.55, 10.3], [4.44, 8.33, 11.2], [2.96, 6.04, 11.71], [4.44, 6.88, 12.61], [2.96, 7.78, 13.51], [4.44, 5.49, 14.01], [2.96, 4.59, 14.91], [4.44, 8.28, 15.81], [2.96, 5.98, 16.3], [4.44, 6.88, 17.2], [2.96, 7.78, 18.1], [4.44, 5.49, 18.6], [2.96, 4.59, 19.5], [4.43, 8.27, 20.43], [2.95, 5.9, 21.1], [4.48, 6.9, 21.77], [2.96, 7.86, 22.74], [4.62, 5.65, 23.33], [3.02, 4.78, 23.64], [4.29, 8.54, 25.17], [5.91, 1.71, 7.08], [7.39, 2.21, 8.06], [5.92, 3.41, 8.84], [7.39, 1.0, 9.43], [5.91, 9.14, 10.3], [7.39, 3.74, 11.2], [5.92, 1.45, 11.71], [7.39, 2.29, 12.61], [5.91, 3.19, 13.51], [7.39, 0.9, 14.01], [5.91, 0.0, 14.91], [7.39, 3.69, 15.81], [5.91, 1.4, 16.3], [7.39, 2.29, 17.2], [5.91, 3.19, 18.1], [7.39, 0.9, 18.6], [5.91, 0.0, 19.5], [7.38, 3.71, 20.43], [5.92, 1.4, 20.95], [7.38, 2.35, 21.76], [5.88, 3.21, 22.81], [7.34, 1.06, 23.28], [5.87, 0.06, 24.02], [7.77, 3.48, 24.88], [5.91, 6.3, 7.08], [7.39, 6.8, 8.06], [5.92, 8.0, 8.84], [7.39, 5.59, 9.43], [5.91, 4.55, 10.3], [7.39, 8.33, 11.2], [5.92, 6.04, 11.71], [7.39, 6.88, 12.61], [5.91, 7.78, 13.51], [7.39, 5.49, 14.01], [5.91, 4.59, 14.91], [7.39, 8.28, 15.81], [5.91, 5.98, 16.3], [7.39, 6.88, 17.2], [5.91, 7.78, 18.1], [7.39, 5.49, 18.6], [5.91, 4.59, 19.5], [7.4, 8.27, 20.45], [5.93, 5.99, 20.95], [7.38, 6.91, 21.8], [5.9, 7.89, 22.74], [7.37, 5.53, 23.37], [6.03, 4.4, 24.27], [7.22, 8.52, 25.1], [3.33, 5.76, 39.0], [4.22, 3.01, 37.91], [1.55, 2.1, 36.72], [2.44, 3.92, 35.52], [3.33, 1.18, 34.32], [2.44, 3.93, 33.21], [3.33, 5.76, 32.04], [4.19, 3.04, 30.88], [1.54, 2.22, 29.66], [2.34, 3.94, 28.19], [3.42, 1.12, 27.71], [2.93, 3.06, 25.83], [5.1, 0.25, 39.0], [5.99, 6.68, 37.91], [3.33, 5.76, 36.72], [4.22, 7.59, 35.52], [5.1, 4.85, 34.32], [4.21, 7.6, 33.21], [5.1, 0.26, 32.04], [5.96, 6.65, 30.92], [3.24, 5.7, 29.64], [4.23, 7.61, 28.59], [5.09, 4.83, 27.47], [4.19, 7.27, 26.29], [6.88, 3.92, 39.0], [7.76, 1.18, 37.91], [5.1, 0.26, 36.72], [5.99, 2.09, 35.52], [6.88, 8.52, 34.32], [5.99, 2.09, 33.21], [6.88, 3.93, 32.04], [7.8, 1.2, 30.94], [5.21, 0.21, 29.76], [6.07, 2.08, 28.57], [6.91, 8.6, 27.34], [5.76, 2.08, 26.32], [8.65, 7.59, 39.0], [0.67, 4.85, 37.91], [6.87, 3.93, 36.72], [7.77, 5.76, 35.52], [8.65, 3.01, 34.32], [7.76, 5.76, 33.21], [8.65, 7.6, 32.04], [0.67, 4.86, 30.91], [6.92, 3.91, 29.72], [7.72, 5.78, 28.58], [8.47, 3.15, 26.97], [7.66, 5.93, 26.31], [1.55, 2.09, 39.0], [2.44, 8.52, 37.91], [8.65, 7.6, 36.72], [0.67, 0.25, 35.52], [1.55, 6.68, 34.32], [0.67, 0.26, 33.21], [1.55, 2.09, 32.04], [2.44, 8.52, 30.93], [8.64, 7.62, 29.72], [0.65, 0.28, 28.58], [1.44, 6.8, 27.34], [1.0, 0.64, 26.31]], "relaxed_positions_A": [[8.87, 1.71, 7.08], [1.48, 2.21, 8.06], [0.0, 3.41, 8.84], [1.48, 1.0, 9.43], [8.86, 9.14, 10.3], [1.48, 3.74, 11.2], [0.0, 1.45, 11.71], [1.48, 2.29, 12.61], [0.0, 3.19, 13.51], [1.48, 0.9, 14.01], [0.0, 0.0, 14.91], [1.48, 3.69, 15.81], [0.0, 1.4, 16.3], [1.48, 2.29, 17.2], [0.0, 3.19, 18.1], [1.48, 0.9, 18.6], [0.0, 0.0, 19.5], [1.49, 3.65, 20.37], [8.85, 1.36, 20.94], [1.47, 2.27, 21.7], [0.07, 3.29, 22.6], [1.43, 1.01, 23.32], [8.71, 0.01, 24.06], [1.7, 3.82, 25.05], [8.87, 6.3, 7.08], [1.48, 6.8, 8.06], [0.0, 8.0, 8.84], [1.48, 5.59, 9.43], [8.86, 4.55, 10.3], [1.48, 8.33, 11.2], [0.0, 6.04, 11.71], [1.48, 6.88, 12.61], [0.0, 7.78, 13.51], [1.48, 5.49, 14.01], [0.0, 4.59, 14.91], [1.48, 8.28, 15.81], [0.0, 5.98, 16.3], [1.48, 6.88, 17.2], [0.0, 7.78, 18.1], [1.48, 5.49, 18.6], [0.0, 4.59, 19.5], [1.48, 8.27, 20.42], [0.01, 5.94, 20.98], [1.44, 6.92, 21.75], [8.86, 7.82, 22.78], [1.47, 5.73, 23.4], [-0.01, 4.55, 23.95], [1.44, 8.5, 25.3], [2.96, 1.71, 7.08], [4.43, 2.21, 8.06], [2.96, 3.41, 8.84], [4.44, 1.0, 9.43], [2.95, 9.14, 10.3], [4.44, 3.74, 11.2], [2.96, 1.45, 11.71], [4.44, 2.29, 12.61], [2.96, 3.19, 13.51], [4.44, 0.9, 14.01], [2.96, 0.0, 14.91], [4.44, 3.69, 15.81], [2.96, 1.4, 16.3], [4.44, 2.29, 17.2], [2.96, 3.19, 18.1], [4.44, 0.9, 18.6], [2.96, 0.0, 19.5], [4.45, 3.68, 20.41], [2.98, 1.35, 20.96], [4.47, 2.32, 21.75], [2.96, 3.3, 22.64], [4.35, 1.05, 23.37], [2.89, 0.02, 23.93], [4.14, 4.07, 25.17], [2.96, 6.3, 7.08], [4.43, 6.8, 8.06], [2.96, 8.0, 8.84], [4.44, 5.59, 9.43], [2.95, 4.55, 10.3], [4.44, 8.33, 11.2], [2.96, 6.04, 11.71], [4.44, 6.88, 12.61], [2.96, 7.78, 13.51], [4.44, 5.49, 14.01], [2.96, 4.59, 14.91], [4.44, 8.28, 15.81], [2.96, 5.98, 16.3], [4.44, 6.88, 17.2], [2.96, 7.78, 18.1], [4.44, 5.49, 18.6], [2.96, 4.59, 19.5], [4.43, 8.26, 20.41], [2.95, 5.9, 21.06], [4.49, 6.89, 21.77], [2.96, 7.85, 22.75], [4.61, 5.62, 23.33], [3.02, 4.77, 23.69], [4.35, 8.44, 25.14], [5.91, 1.71, 7.08], [7.39, 2.21, 8.06], [5.92, 3.41, 8.84], [7.39, 1.0, 9.43], [5.91, 9.14, 10.3], [7.39, 3.74, 11.2], [5.92, 1.45, 11.71], [7.39, 2.29, 12.61], [5.91, 3.19, 13.51], [7.39, 0.9, 14.01], [5.91, 0.0, 14.91], [7.39, 3.69, 15.81], [5.91, 1.4, 16.3], [7.39, 2.29, 17.2], [5.91, 3.19, 18.1], [7.39, 0.9, 18.6], [5.91, 0.0, 19.5], [7.38, 3.69, 20.41], [5.92, 1.38, 20.94], [7.39, 2.35, 21.77], [5.89, 3.2, 22.81], [7.35, 1.04, 23.29], [5.88, 0.05, 24.05], [7.76, 3.47, 24.9], [5.91, 6.3, 7.08], [7.39, 6.8, 8.06], [5.92, 8.0, 8.84], [7.39, 5.59, 9.43], [5.91, 4.55, 10.3], [7.39, 8.33, 11.2], [5.92, 6.04, 11.71], [7.39, 6.88, 12.61], [5.91, 7.78, 13.51], [7.39, 5.49, 14.01], [5.91, 4.59, 14.91], [7.39, 8.28, 15.81], [5.91, 5.98, 16.3], [7.39, 6.88, 17.2], [5.91, 7.78, 18.1], [7.39, 5.49, 18.6], [5.91, 4.59, 19.5], [7.4, 8.26, 20.42], [5.92, 5.98, 20.93], [7.39, 6.9, 21.82], [5.92, 7.88, 22.74], [7.37, 5.5, 23.33], [6.02, 4.39, 24.26], [7.28, 8.52, 25.12], [3.28, 5.71, 38.95], [4.17, 2.96, 37.87], [1.5, 2.05, 36.68], [2.4, 3.88, 35.48], [3.28, 1.13, 34.28], [2.39, 3.88, 33.17], [3.28, 5.72, 32.0], [4.15, 3.0, 30.87], [1.47, 2.23, 29.66], [2.3, 3.97, 28.18], [3.37, 1.17, 27.78], [2.93, 3.02, 25.86], [5.06, 0.2, 38.95], [5.94, 6.63, 37.87], [3.28, 5.72, 36.68], [4.17, 7.55, 35.48], [5.06, 4.8, 34.28], [4.17, 7.55, 33.17], [5.06, 0.21, 32.0], [5.94, 6.63, 30.9], [3.23, 5.71, 29.62], [4.18, 7.56, 28.49], [5.07, 4.8, 27.46], [4.1, 7.15, 26.19], [6.83, 3.87, 38.95], [7.72, 1.13, 37.87], [5.05, 0.21, 36.68], [5.95, 2.04, 35.48], [6.83, 8.47, 34.28], [5.94, 2.04, 33.17], [6.83, 3.88, 32.0], [7.75, 1.16, 30.9], [5.15, 0.14, 29.73], [6.03, 2.04, 28.57], [6.89, 8.58, 27.39], [5.72, 2.0, 26.32], [8.6, 7.54, 38.95], [0.62, 4.8, 37.87], [6.83, 3.88, 36.68], [7.72, 5.71, 35.48], [8.6, 2.96, 34.28], [7.72, 5.71, 33.17], [8.61, 7.55, 32.0], [0.63, 4.84, 30.89], [6.86, 3.92, 29.69], [7.71, 5.79, 28.57], [8.44, 3.16, 26.99], [7.6, 5.93, 26.31], [1.51, 2.04, 38.95], [2.39, 8.47, 37.87], [8.6, 7.55, 36.68], [0.62, 0.21, 35.48], [1.51, 6.63, 34.28], [0.62, 0.21, 33.17], [1.51, 2.04, 32.0], [2.39, 8.48, 30.87], [8.61, 7.64, 29.69], [0.62, 0.29, 28.5], [1.42, 6.77, 27.33], [1.07, 0.75, 26.24]], "largest_force_eV_per_A": 0.053}, "notes_on_the_results": {"warnings": ["The Fermi level has reached r²SCAN's own conduction band, whose carriers hold it back, so the barriers are less sure. The edges are read just behind the relaxed atoms."]}, "run_times": ["structure search with the learned potential PET-MAD and D3 (204 atoms): 603 s on 16 vCPUs (AMD EPYC).", "r²SCAN+rVV10 potentials and edges of a bulk crystal in our DFT code (6 atoms): 4 s on 16 vCPUs (AMD EPYC).", "HSE06 band edges of a bulk crystal in our DFT code (6 atoms): 6 s on 16 vCPUs (AMD EPYC).", "r²SCAN+rVV10 relaxation of a slab in our DFT code, 3 runs (60 to 204 atoms): 33 to 403 s each on 16 vCPUs (AMD EPYC, Intel Xeon).", "r²SCAN+rVV10 single point of a slab in our DFT code (204 atoms): 502 s on 60 vCPUs (AMD EPYC).", "r²SCAN+rVV10 single point of a slab in our DFT code, 2 runs (60 to 144 atoms): 29 to 266 s each on 16 vCPUs (Intel Xeon)."]}